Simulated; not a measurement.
{"formula": "EuRuGa", "space_group": "P4/nmm", "property": "magnetic ground state among collinear orders", "method": {"name": "r²SCAN", "program": "dft", "known_error": "On compounds whose moments are Eu's in our tests, it told rightly whether a magnet has a net moment or is an antiferromagnet in 40 of 65, gave a net moment to 25 of the 51 antiferromagnets, and gave moments to all 6 that have no magnetic order. Its competing phases and elements may have used any of our builds. Put on one zero, their energies agreed within 0.13 meV per atom in nine of ten, but about one magnetic run in fifty ended in another state."}, "notes": ["The moments are spins alone, and a site's is that within a sphere whose radius is about 0.4 of its atom's shortest bond.", "The polarisation is averaged over about 0.1 eV.", "Eu's filled 4f levels lie too high, and can add states of one spin at the Fermi level, so the polarisation may be far too large.", "r²SCAN puts Eu's filled 4f levels too high, which narrows the gap of a compound of divalent Eu or closes it, and its volume can be 5% too small.", "r²SCAN can choose the wrong magnetic order in a metal."], "caution": "Some of these results are doubtful; see the notes after them.", "structure": {"origin_choice": 2, "cell": {"a": 4.506, "c": 6.523}, "sites": [["Eu", "2c", 0.25, 0.25, 0.3109], ["Ru", "2a", 0.75, 0.25, 0], ["Ga", "2c", 0.25, 0.25, 0.8323]], "relaxed_in": "r²SCAN", "starting_structure": "a guess, made by putting other elements into another crystal's structure, and relaxing or resizing it with learned potentials"}, "values": {"magnetic_order": "ferromagnetic", "kind_of_order_is_decided_in_this_method": false, "net_moment_μB_per_formula_unit": 6.92, "magnetisation_T": 1.22, "site_moments_μB": {"Eu": 6.75, "Ru": -0.18}, "spin_polarisation_at_fermi_level_percent": 52, "list_of_orders": [{"order": "parallel spins", "energy_meV_per_magnetic_atom": 0}, {"order": "spins opposed in none of the Eu–Eu pairs at 4.03 Å, none at 4.51 Å and all at 5.16 Å", "energy_meV_per_magnetic_atom": 0.4}, {"order": "spins opposed in half of the Eu–Eu pairs at 4.03 Å, half at 4.51 Å and half at 5.16 Å", "energy_meV_per_magnetic_atom": 5.3}, {"order": "spins opposed in all of the Eu–Eu pairs at 4.03 Å, none at 4.51 Å and none at 5.16 Å", "energy_meV_per_magnetic_atom": 11.0}]}, "ground_state": {"method": "r²SCAN", "program": "dft", "energy_above_hull_meV_per_atom": 0}, "notes_on_the_results": {"notes": ["By their coarse meshes of k-points, the list's energies can be several meV off.", "The magnetic order is undecided, since the lowest states are too close to rank with confidence. One of them has opposed spins and no net moment, and the values are for another.", "This is the lowest state found from nine collinear starts. The list's distances and energies, per Eu, are from rougher runs with fewer k-points, on the structure relaxed from parallel spins. With the full k-points, and relaxed only where that promised a gain, the best other state lies 2.5 meV per Eu higher. The list leaves out further states, from +13.3 up."]}}